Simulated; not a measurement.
{"material": "Fm-3m PtIn₂(110) on Pnma AlO₂H(100)", "family": "metals on semiconductors and insulators", "design": {"substrate": "AlO2H", "film": "PtIn2", "fit": 1}, "method": "One abrupt interface between two stoichiometric slabs in vacuum, at 0 K, with the film strained to the substrate. Indices are on the axes of each space group's standard setting. Each crystal was relaxed beforehand in r²SCAN+rVV10 in VASP. The learned potential PET-MAD ranked its faces and endings, and with D3 chose the arrangement, and but for magnetic metals and some other magnets set the film's thinning and inner displacements and each slab's far face, which DFT holds as they are. r²SCAN+rVV10 in our DFT code (PAW, 480 eV, dipole correction) relaxed up to 6 Å on each side of the interface, and the same atoms of each slab alone, for up to three pairs of endings. The values are those of the pair with the highest work of separation less the cost of its two cuts, which is the potential's less what the bare slabs gain in DFT. Band edges are those of the unstrained bulk crystals in HSE06, plus any spin–orbit shift from r²SCAN in VASP, lined up by the atoms' potentials in each slab's middle, and followed to the interface along any field there.", "check_against_measurements": {"summary": "The barriers were compared with published measurements on 249 pairs, whatever face was measured and with a pair's two barriers related by its measured gap, and were 0.45 eV off for electrons and 0.53 for holes (root mean square), with the largest misses on wide gaps. Their differences between two substrates under one metal beat predicting none, though for electrons only narrowly without the gaps of over 5 eV, but those between two metals on one substrate didn't: they were 0.44 eV off against 0.38, though 70% of those measured at 0.2 eV or more had the right sign. The works were compared with those of 62 pairs, mostly from liquid drops on ceramics or glass and then raised by 28% (the median by which the solid metals' calculated surface energies exceed their liquids' measured surface tensions), and were 0.76 J/m² too high on average, most of all on nitrides, SiC and diamond, and their differences were worse than predicting none (1.04 against 0.54 J/m²). The dipole is unchecked. Where two metals' barriers were calculated to differ by 0.65 eV or more, the measured difference was typically a third of that, so a ranking of metals is the calculation's, and may not hold in real contacts. The 25 electron barriers that were calculated at 0.6 eV or less, with 1.5 eV or more for holes, were 0.5 eV too low on average. About a fifth of the library was added after this comparison: most of its magnets, ordered alloys and semimetals, every crystal of over 24 atoms, and those with Pr, Nd or a noble gas. Eleven electron barriers with those metals, seven of them Cr's, were then 0.77 eV off, or 0.43 without Cr on BN, which was 2.2 eV too low. Three more were stopped unfinished.", "properties": {"electron barrier": {"bar": "missed, with an error in a change of substrate of 0.63 eV, against a bar of 0.40 and 1.31 for predicting no change", "least_change_taken_as_resolved": "0.65 eV"}, "hole barrier": {"bar": "missed, with an error in a change of substrate of 0.80 eV, against a bar of 0.40 and 1.71 for predicting no change", "least_change_taken_as_resolved": "0.8 eV"}}, "failed": {"a barrier's change between two metals on one substrate": "an error of 0.44 eV, against a bar of 0.40 and 0.38 for predicting no change", "work of separation": "an error in a change of 1.04 J/m², against a bar of 0.45 and 0.54 for predicting no change"}}, "known_limit": "Against measurements of liquid metals on crystals with a gap, this method's works of separation did worse than predicting no change. They are those of ideal, clean faces, and can be many times the measured ones, above all on diamond, SiC and nitrides.", "warnings": ["Nothing tests how far the two crystals would react in time, or whether this interface could be grown. Other faces, endings or oxygen contents can give very different values."], "substrate": {"formula": "AlO2H", "space_group": "Pnma", "lattice_lengths_A": [9.377, 2.834, 4.359], "face": "(100)", "cells_in_the_ending": 1, "outer_planes_before_relaxing": "O, H at 0.3 Å, Al at 0.8 Å, O at 1.4 Å", "on_the_relaxed_bare_face": "each element's outermost atom lies at a depth of 0.0 Å for H, 0.4 Å for O and 1.4 Å for Al", "hse06_gap_eV": 7.85, "r2scan_rvv10_gap_without_spin_orbit_coupling_eV": 6.74, "spin_orbit_coupling_included": false, "bare_ionisation_energy_eV": 7.82, "bare_electron_affinity_eV": -0.03}, "film": {"formula": "PtIn2", "space_group": "Fm-3m", "lattice_lengths_A": [6.387, 6.387, 6.387], "face": "(110)", "cells_in_the_ending": 1, "outer_planes_before_relaxing": "PtIn₂, PtIn₂ at 2.3 Å", "on_the_relaxed_bare_face": "each element's outermost atom lies at a depth of 0.0 Å for In and 0.2 Å for Pt", "note": "The lattice lengths are the unstrained crystal's, and the bare levels the strained film's.", "bare_work_function_eV": 4.49}, "fit": "3 cells of PtIn₂(110) on 7 of AlO₂H(100), with [1-10] along [001], in 86.5 Å² and 278 atoms; the film is strained by +3.5% and −3.5% in the plane and +0.3% along its normal", "values": {"electron_barrier_eV": 4.03, "hole_barrier_eV": 3.82, "work_of_separation_J_per_m2": 0.37, "shortest_distance_across_A": 2.62, "interface_dipole_eV": 0.49}, "standard_errors": {}, "definitions": {"electron_barrier_eV": "The substrate's conduction edge less the Fermi level.", "hole_barrier_eV": "The Fermi level less the substrate's valence edge.", "work_of_separation_J_per_m2": "The energy to part the interface into two relaxed slabs, with the film still strained.", "shortest_distance_across_A": "The shortest distance between an atom of the substrate and one of the film.", "interface_dipole_eV": "How far joining raises the film's levels against the substrate's, from where a common vacuum level puts them."}, "search": ["the learned potential PET-MAD, with D3's dispersion, relaxed 32 placings, and has a work of separation of 0.41 J/m² for this one", "AlO₂H ends, before relaxing and in one cell of its face, in O, H at 0.3 Å, Al at 0.8 Å, O at 1.4 Å", "PtIn₂ ends, before relaxing and in one cell of its face, in PtIn₂, PtIn₂ at 2.3 Å"], "other_endings": [], "bonding": "shortest distance across 2.62 Å (Pt–H, the film's atom first); contacts within 1.17 times their covalent radii and 0.7 Å of both atoms' shortest: none", "structure": {"cell_A": [[0.0, 4.359, 0.0], [-19.838, 0.0, 0.0], [0.0, 0.0, 46.08]], "symbols": "O H Al O O Al H O O H Al O O Al H O O H Al O O Al H O O H Al O O Al H O O H Al O O Al H O O H Al O O Al H O O H Al O O Al H O O H Al O O Al H O O H Al O O Al H O O H Al O O Al H O O H Al O O Al H O O H Al O O Al H O O H Al O O Al H O O H Al O O Al H O O H Al O O Al H O O H Al O O Al H O O H Al O O Al H O O H Al O O Al H O O H Al O O Al H O O H Al O O Al H O O H Al O O Al H O O H Al O O Al H O O H Al O O Al H O O H Al O O Al H O O H Al O O Al H O O H Al O O Al H O O H Al O O Al H O O H Al O O Al H O Pt In In Pt In In Pt In In Pt In In Pt In In Pt In In Pt In In Pt In In Pt In In Pt In In Pt In In Pt In In Pt In In Pt In In Pt In In Pt In In Pt In In Pt In In", "substrate_atoms": 224, "positions_from_the_learned_potential_A": [[-16.29, 0.56, 7.07], [-16.29, 1.53, 7.04], [-14.88, 4.17, 8.08], [-16.3, 3.04, 8.49], [-14.88, 0.9, 9.52], [-16.3, 1.98, 9.99], [-14.88, 3.99, 10.52], [-14.88, 3.04, 10.84], [-16.3, 1.31, 11.86], [-16.3, 0.37, 12.2], [-14.88, 2.38, 12.7], [-16.3, 3.46, 13.21], [-14.88, 1.28, 14.19], [-16.3, 0.2, 14.7], [-14.88, 2.55, 15.2], [-14.88, 3.49, 15.54], [-16.3, 0.87, 16.55], [-16.3, 1.81, 16.89], [-14.88, 4.16, 17.39], [-16.3, 3.08, 17.9], [-14.88, 0.9, 18.88], [-16.3, 1.98, 19.39], [-14.88, 3.99, 19.89], [-14.88, 3.05, 20.23], [-16.3, 1.32, 21.26], [-16.3, 0.37, 21.56], [-14.87, 2.38, 22.09], [-16.29, 3.45, 22.59], [-14.88, 1.32, 23.62], [-16.28, 0.2, 24.0], [-14.85, 2.82, 25.05], [-14.87, 3.8, 25.06], [-13.46, 0.56, 7.07], [-13.46, 1.53, 7.04], [-12.04, 4.17, 8.08], [-13.46, 3.04, 8.49], [-12.04, 0.9, 9.52], [-13.46, 1.98, 9.99], [-12.05, 3.99, 10.52], [-12.04, 3.04, 10.84], [-13.46, 1.31, 11.86], [-13.46, 0.37, 12.2], [-12.04, 2.38, 12.7], [-13.46, 3.46, 13.21], [-12.04, 1.28, 14.19], [-13.46, 0.2, 14.7], [-12.04, 2.55, 15.2], [-12.04, 3.49, 15.54], [-13.46, 0.87, 16.55], [-13.46, 1.81, 16.89], [-12.04, 4.16, 17.39], [-13.46, 3.08, 17.9], [-12.04, 0.9, 18.88], [-13.46, 1.98, 19.39], [-12.04, 3.99, 19.89], [-12.04, 3.05, 20.23], [-13.47, 1.32, 21.25], [-13.46, 0.37, 21.56], [-12.04, 2.39, 22.09], [-13.47, 3.46, 22.59], [-12.04, 1.29, 23.56], [-13.44, 0.21, 24.0], [-12.06, 2.98, 25.46], [-12.04, 3.84, 25.01], [-10.63, 0.56, 7.07], [-10.63, 1.53, 7.04], [-9.21, 4.17, 8.08], [-10.63, 3.04, 8.49], [-9.21, 0.9, 9.52], [-10.63, 1.98, 9.99], [-9.21, 3.99, 10.52], [-9.21, 3.04, 10.84], [-10.63, 1.31, 11.86], [-10.63, 0.37, 12.2], [-9.21, 2.38, 12.7], [-10.63, 3.46, 13.21], [-9.21, 1.28, 14.19], [-10.63, 0.2, 14.7], [-9.21, 2.55, 15.2], [-9.21, 3.49, 15.54], [-10.63, 0.87, 16.55], [-10.63, 1.81, 16.89], [-9.21, 4.16, 17.39], [-10.63, 3.08, 17.9], [-9.21, 0.9, 18.88], [-10.63, 1.98, 19.39], [-9.21, 3.99, 19.89], [-9.21, 3.05, 20.23], [-10.62, 1.31, 21.25], [-10.63, 0.37, 21.56], [-9.21, 2.38, 22.09], [-10.62, 3.45, 22.58], [-9.21, 1.32, 23.61], [-10.63, 0.19, 23.99], [-9.21, 2.83, 25.06], [-9.21, 3.8, 25.05], [-7.79, 0.56, 7.07], [-7.79, 1.53, 7.04], [-6.38, 4.17, 8.08], [-7.79, 3.04, 8.49], [-6.38, 0.9, 9.52], [-7.79, 1.98, 9.99], [-6.38, 3.99, 10.52], [-6.38, 3.04, 10.84], [-7.79, 1.31, 11.86], [-7.79, 0.37, 12.2], [-6.38, 2.38, 12.7], [-7.79, 3.46, 13.21], [-6.38, 1.28, 14.19], [-7.79, 0.2, 14.7], [-6.38, 2.55, 15.2], [-6.38, 3.49, 15.54], [-7.79, 0.87, 16.55], [-7.79, 1.81, 16.89], [-6.38, 4.16, 17.39], [-7.79, 3.08, 17.9], [-6.38, 0.9, 18.88], [-7.79, 1.98, 19.39], [-6.38, 3.99, 19.89], [-6.38, 3.05, 20.23], [-7.8, 1.32, 21.25], [-7.8, 0.37, 21.56], [-6.38, 2.38, 22.09], [-7.8, 3.45, 22.58], [-6.38, 1.29, 23.56], [-7.8, 0.19, 23.99], [-6.36, 2.98, 25.46], [-6.38, 3.84, 25.01], [-4.96, 0.56, 7.07], [-4.96, 1.53, 7.04], [-3.54, 4.17, 8.08], [-4.96, 3.04, 8.49], [-3.54, 0.9, 9.52], [-4.96, 1.98, 9.99], [-3.54, 3.99, 10.52], [-3.54, 3.04, 10.84], [-4.96, 1.31, 11.86], [-4.96, 0.37, 12.2], [-3.54, 2.38, 12.7], [-4.96, 3.46, 13.21], [-3.54, 1.28, 14.19], [-4.96, 0.2, 14.7], [-3.54, 2.55, 15.2], [-3.54, 3.49, 15.54], [-4.96, 0.87, 16.55], [-4.96, 1.81, 16.89], [-3.54, 4.16, 17.39], [-4.96, 3.08, 17.9], [-3.54, 0.9, 18.88], [-4.96, 1.98, 19.39], [-3.54, 3.99, 19.89], [-3.54, 3.05, 20.23], [-4.95, 1.32, 21.25], [-4.96, 0.37, 21.56], [-3.55, 2.38, 22.09], [-4.95, 3.45, 22.59], [-3.54, 1.32, 23.62], [-4.98, 0.2, 24.0], [-3.57, 2.82, 25.05], [-3.55, 3.8, 25.06], [-2.12, 0.56, 7.07], [-2.12, 1.53, 7.04], [-0.71, 4.17, 8.08], [-2.13, 3.04, 8.49], [-0.71, 0.9, 9.52], [-2.13, 1.98, 9.99], [-0.71, 3.99, 10.52], [-0.71, 3.04, 10.84], [-2.13, 1.31, 11.86], [-2.13, 0.37, 12.2], [-0.71, 2.38, 12.7], [-2.13, 3.46, 13.21], [-0.71, 1.28, 14.19], [-2.13, 0.2, 14.7], [-0.71, 2.55, 15.2], [-0.71, 3.49, 15.54], [-2.13, 0.87, 16.55], [-2.13, 1.81, 16.89], [-0.71, 4.16, 17.39], [-2.13, 3.08, 17.9], [-0.71, 0.9, 18.88], [-2.13, 1.98, 19.39], [-0.71, 3.99, 19.89], [-0.71, 3.05, 20.23], [-2.12, 1.32, 21.26], [-2.13, 0.37, 21.56], [-0.71, 2.38, 22.1], [-2.13, 3.45, 22.59], [-0.71, 1.31, 23.62], [-2.14, 0.2, 24.0], [-0.71, 2.83, 25.11], [-0.73, 3.79, 25.04], [-19.13, 0.56, 7.07], [-19.13, 1.53, 7.04], [-17.71, 4.17, 8.08], [-19.13, 3.04, 8.49], [-17.71, 0.9, 9.52], [-19.13, 1.98, 9.99], [-17.71, 3.99, 10.52], [-17.71, 3.04, 10.84], [-19.13, 1.31, 11.86], [-19.13, 0.37, 12.2], [-17.71, 2.38, 12.7], [-19.13, 3.46, 13.21], [-17.71, 1.28, 14.19], [-19.13, 0.2, 14.7], [-17.71, 2.55, 15.2], [-17.71, 3.49, 15.54], [-19.13, 0.87, 16.55], [-19.13, 1.81, 16.89], [-17.71, 4.16, 17.39], [-19.13, 3.08, 17.9], [-17.71, 0.9, 18.88], [-19.13, 1.98, 19.39], [-17.71, 3.99, 19.89], [-17.71, 3.05, 20.23], [-19.13, 1.32, 21.27], [-19.13, 0.37, 21.57], [-17.71, 2.38, 22.1], [-19.13, 3.45, 22.61], [-17.71, 1.31, 23.62], [-19.13, 0.2, 24.02], [-17.71, 2.82, 25.11], [-17.69, 3.79, 25.04], [-2.59, 4.29, 38.91], [-0.98, 2.11, 39.03], [-4.21, 2.11, 39.04], [-5.9, 2.11, 36.8], [-4.22, 4.29, 36.74], [-0.96, 4.29, 36.74], [-2.59, 4.29, 34.51], [-0.9, 2.11, 34.51], [-4.28, 2.11, 34.51], [-5.88, 2.11, 32.27], [-4.18, 4.29, 32.24], [-0.99, 4.29, 32.24], [-2.59, 4.28, 29.88], [-0.92, 2.11, 30.05], [-4.26, 2.11, 30.02], [-5.9, 2.09, 27.86], [-4.29, 4.27, 27.69], [-0.87, 4.27, 27.72], [-15.82, 4.29, 38.91], [-14.2, 2.11, 39.03], [-17.43, 2.11, 39.04], [-19.12, 2.11, 36.8], [-17.45, 4.29, 36.74], [-14.18, 4.29, 36.74], [-15.82, 4.29, 34.51], [-14.12, 2.11, 34.51], [-17.51, 2.11, 34.51], [-19.12, 2.1, 32.27], [-17.42, 4.29, 32.24], [-14.23, 4.29, 32.23], [-15.81, 4.28, 29.88], [-14.14, 2.11, 30.02], [-17.48, 2.11, 30.05], [-19.12, 2.07, 27.88], [-17.54, 4.27, 27.72], [-14.11, 4.27, 27.69], [-9.21, 4.29, 38.91], [-7.59, 2.11, 39.03], [-10.82, 2.11, 39.04], [-12.51, 2.11, 36.8], [-10.83, 4.29, 36.74], [-7.57, 4.29, 36.74], [-9.2, 4.29, 34.51], [-7.51, 2.11, 34.51], [-10.9, 2.11, 34.51], [-12.53, 2.11, 32.27], [-10.83, 4.29, 32.27], [-7.58, 4.29, 32.27], [-9.2, 4.29, 29.99], [-7.53, 2.11, 30.07], [-10.87, 2.11, 30.07], [-12.5, 2.09, 27.85], [-10.9, 4.28, 27.81], [-7.5, 4.28, 27.81]], "relaxed_positions_A": [[-16.29, 0.56, 7.07], [-16.29, 1.53, 7.04], [-14.88, 4.17, 8.08], [-16.3, 3.04, 8.49], [-14.88, 0.9, 9.52], [-16.3, 1.98, 9.99], [-14.88, 3.99, 10.52], [-14.88, 3.04, 10.84], [-16.3, 1.31, 11.86], [-16.3, 0.37, 12.2], [-14.88, 2.38, 12.7], [-16.3, 3.46, 13.21], [-14.88, 1.28, 14.19], [-16.3, 0.2, 14.7], [-14.88, 2.55, 15.2], [-14.88, 3.49, 15.54], [-16.3, 0.87, 16.55], [-16.3, 1.81, 16.89], [-14.88, 4.16, 17.39], [-16.3, 3.08, 17.9], [-14.88, 0.9, 18.88], [-16.3, 1.98, 19.39], [-14.88, 3.99, 19.89], [-14.88, 3.05, 20.23], [-16.3, 1.31, 21.25], [-16.29, 0.36, 21.55], [-14.87, 2.37, 22.1], [-16.29, 3.44, 22.59], [-14.88, 1.3, 23.6], [-16.29, 0.18, 24.01], [-14.85, 2.82, 25.1], [-14.87, 3.79, 25.05], [-13.46, 0.56, 7.07], [-13.46, 1.53, 7.04], [-12.04, 4.17, 8.08], [-13.46, 3.04, 8.49], [-12.04, 0.9, 9.52], [-13.46, 1.98, 9.99], [-12.05, 3.99, 10.52], [-12.04, 3.04, 10.84], [-13.46, 1.31, 11.86], [-13.46, 0.37, 12.2], [-12.04, 2.38, 12.7], [-13.46, 3.46, 13.21], [-12.04, 1.28, 14.19], [-13.46, 0.2, 14.7], [-12.04, 2.55, 15.2], [-12.04, 3.49, 15.54], [-13.46, 0.87, 16.55], [-13.46, 1.81, 16.89], [-12.04, 4.16, 17.39], [-13.46, 3.08, 17.9], [-12.04, 0.9, 18.88], [-13.46, 1.98, 19.39], [-12.04, 3.99, 19.89], [-12.04, 3.05, 20.23], [-13.47, 1.31, 21.24], [-13.46, 0.36, 21.54], [-12.04, 2.38, 22.1], [-13.47, 3.44, 22.59], [-12.04, 1.27, 23.54], [-13.44, 0.19, 24.01], [-12.07, 3.05, 25.58], [-12.04, 3.86, 25.04], [-10.63, 0.56, 7.07], [-10.63, 1.53, 7.04], [-9.21, 4.17, 8.08], [-10.63, 3.04, 8.49], [-9.21, 0.9, 9.52], [-10.63, 1.98, 9.99], [-9.21, 3.99, 10.52], [-9.21, 3.04, 10.84], [-10.63, 1.31, 11.86], [-10.63, 0.37, 12.2], [-9.21, 2.38, 12.7], [-10.63, 3.46, 13.21], [-9.21, 1.28, 14.19], [-10.63, 0.2, 14.7], [-9.21, 2.55, 15.2], [-9.21, 3.49, 15.54], [-10.63, 0.87, 16.55], [-10.63, 1.81, 16.89], [-9.21, 4.16, 17.39], [-10.63, 3.08, 17.9], [-9.21, 0.9, 18.88], [-10.63, 1.98, 19.39], [-9.21, 3.99, 19.89], [-9.21, 3.05, 20.23], [-10.62, 1.31, 21.23], [-10.62, 0.36, 21.54], [-9.21, 2.37, 22.1], [-10.62, 3.45, 22.57], [-9.21, 1.3, 23.6], [-10.63, 0.18, 24.01], [-9.21, 2.81, 25.06], [-9.21, 3.78, 25.04], [-7.79, 0.56, 7.07], [-7.79, 1.53, 7.04], [-6.38, 4.17, 8.08], [-7.79, 3.04, 8.49], [-6.38, 0.9, 9.52], [-7.79, 1.98, 9.99], [-6.38, 3.99, 10.52], [-6.38, 3.04, 10.84], [-7.79, 1.31, 11.86], [-7.79, 0.37, 12.2], [-6.38, 2.38, 12.7], [-7.79, 3.46, 13.21], [-6.38, 1.28, 14.19], [-7.79, 0.2, 14.7], [-6.38, 2.55, 15.2], [-6.38, 3.49, 15.54], [-7.79, 0.87, 16.55], [-7.79, 1.81, 16.89], [-6.38, 4.16, 17.39], [-7.79, 3.08, 17.9], [-6.38, 0.9, 18.88], [-7.79, 1.98, 19.39], [-6.38, 3.99, 19.89], [-6.38, 3.05, 20.23], [-7.8, 1.31, 21.24], [-7.8, 0.37, 21.54], [-6.38, 2.38, 22.1], [-7.8, 3.44, 22.57], [-6.39, 1.27, 23.54], [-7.8, 0.18, 24.01], [-6.36, 3.05, 25.57], [-6.39, 3.86, 25.04], [-4.96, 0.56, 7.07], [-4.96, 1.53, 7.04], [-3.54, 4.17, 8.08], [-4.96, 3.04, 8.49], [-3.54, 0.9, 9.52], [-4.96, 1.98, 9.99], [-3.54, 3.99, 10.52], [-3.54, 3.04, 10.84], [-4.96, 1.31, 11.86], [-4.96, 0.37, 12.2], [-3.54, 2.38, 12.7], [-4.96, 3.46, 13.21], [-3.54, 1.28, 14.19], [-4.96, 0.2, 14.7], [-3.54, 2.55, 15.2], [-3.54, 3.49, 15.54], [-4.96, 0.87, 16.55], [-4.96, 1.81, 16.89], [-3.54, 4.16, 17.39], [-4.96, 3.08, 17.9], [-3.54, 0.9, 18.88], [-4.96, 1.98, 19.39], [-3.54, 3.99, 19.89], [-3.54, 3.05, 20.23], [-4.95, 1.31, 21.24], [-4.96, 0.36, 21.54], [-3.55, 2.37, 22.1], [-4.95, 3.44, 22.58], [-3.55, 1.3, 23.6], [-4.98, 0.19, 24.01], [-3.57, 2.82, 25.1], [-3.55, 3.79, 25.05], [-2.12, 0.56, 7.07], [-2.12, 1.53, 7.04], [-0.71, 4.17, 8.08], [-2.13, 3.04, 8.49], [-0.71, 0.9, 9.52], [-2.13, 1.98, 9.99], [-0.71, 3.99, 10.52], [-0.71, 3.04, 10.84], [-2.13, 1.31, 11.86], [-2.13, 0.37, 12.2], [-0.71, 2.38, 12.7], [-2.13, 3.46, 13.21], [-0.71, 1.28, 14.19], [-2.13, 0.2, 14.7], [-0.71, 2.55, 15.2], [-0.71, 3.49, 15.54], [-2.13, 0.87, 16.55], [-2.13, 1.81, 16.89], [-0.71, 4.16, 17.39], [-2.13, 3.08, 17.9], [-0.71, 0.9, 18.88], [-2.13, 1.98, 19.39], [-0.71, 3.99, 19.89], [-0.71, 3.05, 20.23], [-2.12, 1.31, 21.25], [-2.13, 0.36, 21.55], [-0.71, 2.37, 22.11], [-2.13, 3.44, 22.59], [-0.71, 1.28, 23.59], [-2.14, 0.18, 24.01], [-0.69, 2.88, 25.28], [-0.72, 3.82, 25.06], [-19.13, 0.56, 7.07], [-19.13, 1.53, 7.04], [-17.71, 4.17, 8.08], [-19.13, 3.04, 8.49], [-17.71, 0.9, 9.52], [-19.13, 1.98, 9.99], [-17.71, 3.99, 10.52], [-17.71, 3.04, 10.84], [-19.13, 1.31, 11.86], [-19.13, 0.37, 12.2], [-17.71, 2.38, 12.7], [-19.13, 3.46, 13.21], [-17.71, 1.28, 14.19], [-19.13, 0.2, 14.7], [-17.71, 2.55, 15.2], [-17.71, 3.49, 15.54], [-19.13, 0.87, 16.55], [-19.13, 1.81, 16.89], [-17.71, 4.16, 17.39], [-19.13, 3.08, 17.9], [-17.71, 0.9, 18.88], [-19.13, 1.98, 19.39], [-17.71, 3.99, 19.89], [-17.71, 3.05, 20.23], [-19.13, 1.31, 21.25], [-19.13, 0.36, 21.55], [-17.71, 2.37, 22.11], [-19.13, 3.44, 22.6], [-17.71, 1.29, 23.59], [-19.13, 0.19, 24.02], [-17.73, 2.88, 25.28], [-17.7, 3.82, 25.06], [-2.59, 4.41, 39.07], [-0.98, 2.23, 39.19], [-4.21, 2.23, 39.2], [-5.89, 2.23, 36.96], [-4.22, 4.41, 36.9], [-0.96, 4.41, 36.9], [-2.59, 4.41, 34.67], [-0.9, 2.23, 34.67], [-4.28, 2.23, 34.67], [-5.89, 2.24, 32.43], [-4.19, 4.41, 32.4], [-0.98, 4.41, 32.41], [-2.59, 4.41, 30.11], [-0.91, 2.24, 30.19], [-4.27, 2.24, 30.18], [-5.89, 2.21, 28.02], [-4.23, 4.4, 27.84], [-0.91, 4.41, 27.85], [-15.82, 4.41, 39.07], [-14.2, 2.23, 39.19], [-17.43, 2.23, 39.2], [-19.12, 2.23, 36.96], [-17.45, 4.41, 36.9], [-14.18, 4.41, 36.9], [-15.82, 4.41, 34.67], [-14.12, 2.23, 34.67], [-17.51, 2.23, 34.67], [-19.12, 2.24, 32.43], [-17.43, 4.41, 32.41], [-14.22, 4.41, 32.4], [-15.82, 4.41, 30.11], [-14.14, 2.24, 30.18], [-17.5, 2.24, 30.19], [-19.12, 2.21, 28.02], [-17.5, 4.41, 27.86], [-14.17, 4.4, 27.84], [-9.2, 4.41, 39.07], [-7.59, 2.23, 39.19], [-10.82, 2.23, 39.2], [-12.51, 2.23, 36.96], [-10.83, 4.41, 36.9], [-7.57, 4.41, 36.9], [-9.2, 4.41, 34.67], [-7.51, 2.23, 34.67], [-10.9, 2.23, 34.67], [-12.52, 2.24, 32.43], [-10.82, 4.41, 32.42], [-7.58, 4.41, 32.42], [-9.2, 4.41, 30.15], [-7.52, 2.23, 30.2], [-10.89, 2.23, 30.2], [-12.52, 2.21, 28.02], [-10.88, 4.41, 27.92], [-7.53, 4.41, 27.92]], "largest_force_eV_per_A": 0.083}, "run_times": ["structure search with the learned potential PET-MAD and D3 (278 atoms): 1,384 s on 16 vCPUs (AMD EPYC).", "r²SCAN+rVV10 potentials and edges of a bulk crystal in our DFT code (16 atoms): 8 s on 16 vCPUs (AMD EPYC).", "HSE06 band edges of a bulk crystal in our DFT code (16 atoms): 5 s on 16 vCPUs (AMD EPYC).", "r²SCAN+rVV10 relaxation of a slab in our DFT code, 4 runs (54 to 278 atoms): 157 to 3,697 s each on 16 vCPUs (Intel Xeon).", "r²SCAN+rVV10 single point of a slab in our DFT code (278 atoms): 213 s on 60 vCPUs (AMD EPYC).", "r²SCAN+rVV10 single point of a slab in our DFT code, 2 runs (54 to 224 atoms): 183 to 363 s each on 16 vCPUs (Intel Xeon)."]}